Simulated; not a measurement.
{"material": "R-3m KErS₂(0001) on P-42₁m BaS₃(101)", "family": "junctions of semiconductors and insulators", "design": {"substrate": "BaS3", "film": "KErS2", "fit": 1}, "method": "One abrupt interface between two stoichiometric slabs in vacuum, at 0 K, with the film strained to the substrate. Each crystal was relaxed beforehand in r²SCAN+rVV10 in VASP. The learned potential PET-MAD ranked its faces and endings, and with D3 chose the arrangement, and but for a ferromagnet set the film's thinning and inner displacements and each slab's far face, which DFT holds as they are. r²SCAN+rVV10 in our DFT code (PAW, 480 eV, dipole correction) relaxed up to 6 Å on each side of the interface, and the same atoms of each slab alone, for up to three pairs of endings. The values are those of the pair with the highest work of separation less what its two cuts cost in the potential. Band edges are those of the unstrained bulk crystals in HSE06, plus any spin–orbit shift from r²SCAN in VASP, lined up by the atoms' potentials in each slab's middle, and followed to the interface along any field there.", "check_against_measurements": {"summary": "The valence offsets were compared with published measurements on 103 pairs, whatever face was measured, and the conduction offsets on 40, many of them derived from measured gaps. They were 0.91 and 0.93 eV off (root mean square). Half of the valence offsets were within 0.38 eV, but 19 missed by over 1 eV, and the worst by 3.9 eV. Sorted afterwards, those with a face that is said to be made neutral by a partly filled plane, or with a warning of a field, did no better than predicting no change, and those with a gap of over 6 eV were about 1.2 eV off. The work and the dipole are unchecked. About a fifth of the library was added after this comparison: most of its magnets, ordered alloys and semimetals, every crystal of over 24 atoms, and those with Pr, Nd or a noble gas.", "properties": {"valence offset": {"bar": "missed, with a mean error in a change of 0.92 eV, against a bar of 0.35 and 1.76 for predicting no change", "least_change_taken_as_resolved": "0.95 eV"}, "conduction offset": {"bar": "missed, with a mean error in a change of 0.70 eV, against a bar of 0.35 and 1.42 for predicting no change", "least_change_taken_as_resolved": "0.95 eV"}}}, "known_limit": "Where our DFT code holds a lanthanide's 4f shell in the core, it uses pslibrary's PAW files with an added f projector. That projector was set by agreement with VASP, so a repeat in VASP isn't wholly independent.", "warnings": ["KErS₂'s bare levels, and so the dipole, are those of its partly filled plane, and may be far from a real surface's.", "The 4f electrons of Er are held in the core, as for a trivalent atom.", "Nothing tests whether the two crystals would react, or whether this interface could be grown. Other faces, endings or oxygen contents can give very different values."], "caution": "Some of these results are doubtful; see the notes after them.", "substrate": {"formula": "BaS3", "space_group": "P-42_1m", "lattice_lengths_A": [6.869, 6.869, 4.164], "face": "(101)", "cells_in_the_ending": 1, "outer_planes_before_relaxing": "S, Ba at 0.6 Å, S₂ at 1.3 Å, S₂ at 1.6 Å", "hse06_gap_eV": 2.45, "spin_orbit_coupling_included": true, "bare_ionisation_energy_eV": 5.06, "bare_electron_affinity_eV": 2.61}, "film": {"formula": "KErS2", "space_group": "R-3m", "lattice_lengths_A": [3.98, 3.98, 21.797], "face": "(0001)", "cells_in_the_ending": 2, "outer_planes_before_relaxing": "K, S₂ at 2.2 Å", "hse06_gap_eV": 3.2, "spin_orbit_coupling_included": true, "bare_ionisation_energy_eV": 2.29, "bare_electron_affinity_eV": -0.91}, "fit": "4 cells of KErS₂(0001) on 1 of BaS₃(101), with [1-100] along [010], in 55.2 Å² and 96 atoms; the film is strained by +0.9% and −0.4% in the plane and −0.1% along its normal", "values": {"valence_offset_eV": -0.26, "conduction_offset_eV": 0.49, "work_of_separation_J_per_m2": 0.6, "shortest_distance_across_A": 3.0, "interface_dipole_eV": -3.03, "alignment": "straddling (type I), with the lower conduction edge in BaS₃ and the higher valence edge in BaS₃"}, "standard_errors": {}, "definitions": {"valence_offset_eV": "The film's valence edge less the substrate's.", "conduction_offset_eV": "The film's conduction edge less the substrate's.", "work_of_separation_J_per_m2": "The energy to part the interface into two relaxed slabs, with the film still strained.", "shortest_distance_across_A": "The shortest distance between an atom of the substrate and one of the film.", "interface_dipole_eV": "How far joining raises the film's levels against the substrate's, from where a common vacuum level puts them."}, "search": ["the learned potential PET-MAD, with D3's dispersion, relaxed 32 placings, and has a work of separation of 0.64 J/m² for this one", "BaS₃ ends, before relaxing and in one cell of its face, in S, Ba at 0.6 Å, S₂ at 1.3 Å, S₂ at 1.6 Å", "KErS₂(0001) is made neutral by a partly filled outer plane, and ends, before relaxing and in 2 cells of its face, in K, S₂ at 2.2 Å", "the potential has no spin, and was given Y in place of Er"], "other_endings": [], "bonding": "shortest distance across 3.00 Å (K–S, the film's atom first); contacts within 1.17 times their covalent radii and 0.7 Å of both atoms' shortest: K–S 9.1 per nm² at 3.00–3.15 Å, S–Ba 5.4 per nm² at 3.34–3.42 Å", "structure": {"cell_A": [[6.869, 0.0, 0.0], [0.0, 8.032, 0.0], [0.0, 0.0, 57.6]], "symbols": "S Ba S S S S Ba S S Ba S S S S Ba S S Ba S S S S Ba S S Ba S S S S Ba S S Ba S S S S Ba S S Ba S S S S Ba S K S S Er Er S S K K S S Er Er S S K K S S Er Er S S K K S S Er Er S S K K S S Er Er S S K K S S Er Er S S K", "substrate_atoms": 48, "positions_from_the_learned_potential_A": [[4.63, 2.55, 7.21], [3.44, 7.82, 8.04], [2.29, 4.75, 8.47], [0.06, 7.42, 8.51], [3.5, 3.09, 8.85], [5.66, 5.82, 8.78], [6.81, 2.9, 9.53], [1.19, 7.95, 10.17], [4.67, 0.55, 10.86], [3.42, 5.65, 11.38], [2.19, 2.69, 12.09], [6.86, 5.26, 12.12], [3.41, 1.05, 12.43], [5.64, 3.61, 12.44], [0.0, 0.6, 13.16], [1.23, 5.72, 13.72], [4.67, 6.45, 14.39], [3.43, 3.54, 14.94], [2.2, 0.53, 15.66], [0.0, 3.09, 15.68], [3.43, 6.92, 15.98], [5.64, 1.46, 16.0], [0.0, 6.48, 16.72], [1.23, 3.56, 17.28], [4.67, 4.29, 17.95], [3.43, 1.38, 18.5], [2.2, 6.4, 19.22], [0.0, 0.93, 19.24], [3.43, 4.76, 19.55], [5.64, 7.33, 19.56], [0.0, 4.32, 20.28], [1.23, 1.4, 20.84], [4.67, 2.14, 21.51], [3.43, 7.25, 22.06], [2.15, 4.19, 22.77], [0.02, 6.82, 22.78], [3.41, 2.57, 23.09], [5.62, 5.2, 23.13], [6.78, 2.11, 23.96], [1.26, 7.33, 24.37], [4.81, 7.95, 25.61], [3.31, 5.05, 25.5], [2.13, 2.15, 26.41], [0.02, 4.93, 26.23], [3.51, 0.71, 26.99], [5.68, 3.29, 26.76], [0.1, 0.66, 28.38], [1.11, 5.55, 27.87], [3.64, 6.83, 50.39], [1.36, 6.83, 48.51], [4.79, 4.82, 48.54], [5.96, 6.83, 47.04], [2.48, 4.82, 47.01], [3.66, 6.83, 45.53], [0.19, 4.82, 45.52], [4.78, 4.82, 43.39], [1.34, 6.83, 43.39], [2.49, 4.82, 41.22], [5.93, 6.83, 41.22], [0.2, 4.82, 39.76], [3.63, 6.83, 39.76], [4.77, 4.82, 38.3], [1.34, 6.83, 38.3], [5.92, 6.83, 36.13], [2.49, 4.82, 36.13], [3.63, 6.84, 34.0], [0.18, 4.82, 34.01], [1.32, 6.84, 32.51], [4.79, 4.81, 32.5], [5.92, 6.87, 31.0], [2.47, 4.84, 31.14], [3.69, 6.58, 29.06], [3.64, 2.81, 50.39], [1.36, 2.82, 48.51], [4.79, 0.81, 48.54], [5.96, 2.81, 47.04], [2.48, 0.8, 47.01], [3.66, 2.82, 45.53], [0.19, 0.81, 45.52], [4.78, 0.81, 43.39], [1.34, 2.82, 43.39], [2.49, 0.81, 41.22], [5.93, 2.81, 41.22], [0.2, 0.81, 39.76], [3.63, 2.82, 39.76], [4.77, 0.81, 38.3], [1.34, 2.82, 38.3], [5.92, 2.82, 36.13], [2.49, 0.81, 36.13], [3.62, 2.8, 33.99], [0.18, 0.82, 34.0], [1.31, 2.81, 32.48], [4.76, 0.81, 32.47], [5.91, 2.77, 30.96], [2.42, 0.79, 30.91], [3.5, 3.05, 29.02]], "relaxed_positions_A": [[4.63, 2.55, 7.21], [3.44, 7.82, 8.04], [2.29, 4.75, 8.47], [0.06, 7.42, 8.51], [3.5, 3.09, 8.85], [5.66, 5.82, 8.78], [6.81, 2.9, 9.53], [1.19, 7.95, 10.17], [4.67, 0.55, 10.86], [3.42, 5.65, 11.38], [2.19, 2.69, 12.09], [6.86, 5.26, 12.12], [3.41, 1.05, 12.43], [5.64, 3.61, 12.44], [0.0, 0.6, 13.16], [1.23, 5.72, 13.72], [4.67, 6.45, 14.39], [3.43, 3.54, 14.94], [2.2, 0.53, 15.66], [0.0, 3.09, 15.68], [3.43, 6.92, 15.98], [5.64, 1.46, 16.0], [0.0, 6.48, 16.72], [1.23, 3.56, 17.28], [4.67, 4.29, 17.95], [3.43, 1.38, 18.5], [2.2, 6.4, 19.22], [0.0, 0.93, 19.24], [3.43, 4.76, 19.55], [5.64, 7.33, 19.56], [0.0, 4.32, 20.28], [1.23, 1.4, 20.84], [4.67, 2.14, 21.51], [3.43, 7.25, 22.06], [2.15, 4.2, 22.78], [0.01, 6.83, 22.77], [3.42, 2.57, 23.1], [5.62, 5.2, 23.12], [6.79, 2.12, 23.96], [1.24, 7.33, 24.37], [4.82, 7.97, 25.59], [3.32, 5.06, 25.5], [2.13, 2.16, 26.41], [0.02, 4.94, 26.22], [3.49, 0.7, 26.98], [5.68, 3.31, 26.76], [0.1, 0.71, 28.44], [1.09, 5.57, 27.86], [3.64, 6.83, 50.34], [1.37, 6.83, 48.46], [4.8, 4.82, 48.49], [5.96, 6.82, 46.99], [2.49, 4.82, 46.96], [3.66, 6.83, 45.47], [0.19, 4.82, 45.47], [4.78, 4.82, 43.34], [1.34, 6.83, 43.34], [2.49, 4.82, 41.17], [5.93, 6.83, 41.17], [0.2, 4.82, 39.71], [3.63, 6.83, 39.71], [4.78, 4.82, 38.25], [1.34, 6.83, 38.25], [5.92, 6.83, 36.08], [2.49, 4.82, 36.08], [3.63, 6.85, 33.92], [0.18, 4.82, 33.93], [1.32, 6.83, 32.47], [4.78, 4.81, 32.47], [5.93, 6.87, 31.0], [2.47, 4.84, 31.13], [3.71, 6.58, 29.05], [3.64, 2.81, 50.34], [1.37, 2.81, 48.46], [4.8, 0.8, 48.49], [5.96, 2.81, 46.99], [2.49, 0.8, 46.96], [3.66, 2.81, 45.47], [0.19, 0.81, 45.47], [4.78, 0.81, 43.34], [1.34, 2.81, 43.34], [2.49, 0.8, 41.17], [5.93, 2.81, 41.17], [0.2, 0.81, 39.71], [3.63, 2.81, 39.71], [4.78, 0.81, 38.25], [1.34, 2.81, 38.25], [5.92, 2.81, 36.08], [2.49, 0.81, 36.08], [3.62, 2.8, 33.91], [0.19, 0.81, 33.93], [1.31, 2.81, 32.45], [4.77, 0.81, 32.45], [5.92, 2.77, 30.95], [2.42, 0.79, 30.9], [3.51, 3.05, 29.02]], "largest_force_eV_per_A": 0.051}, "notes_on_the_results": {"warnings": ["The interface has rearranged, moving an atom of Ba in BaS₃ by 1.3 Å. The work includes that, and another search could end elsewhere."]}, "run_times": ["structure search with the learned potential PET-MAD and D3 (96 atoms): 220 s on 16 vCPUs (AMD EPYC).", "r²SCAN+rVV10 potentials and edges of a bulk crystal in our DFT code, 2 runs (4 to 8 atoms): 4 to 10 s each on 16 vCPUs (AMD EPYC, Intel Xeon).", "HSE06 band edges of a bulk crystal in our DFT code (8 atoms): 15 s on 16 vCPUs (Intel Xeon).", "HSE06 band edges of a bulk crystal in our DFT code (4 atoms): 20 s on 16 vCPUs (AMD EPYC).", "r²SCAN+rVV10 relaxation of a slab in our DFT code, 3 runs (48 to 96 atoms): 57 to 192 s each on 16 vCPUs (AMD EPYC, Intel Xeon).", "r²SCAN+rVV10 single point of a slab in our DFT code, 3 runs (48 to 96 atoms): 63 to 209 s each on 16 vCPUs (Intel Xeon)."]}